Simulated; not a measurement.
{"material": "P6₃/mmc Ti(10-10) on P2₁3 RuSi(100)", "family": "metals on semiconductors and insulators", "design": {"substrate": "RuSi", "film": "Ti", "fit": 1}, "method": "One abrupt interface between two stoichiometric slabs in vacuum, at 0 K, with the film strained to the substrate. Indices are on the axes of each space group's standard setting. Each crystal was relaxed beforehand in r²SCAN+rVV10 in VASP. The learned potential PET-MAD ranked its faces and endings, and with D3 chose the arrangement, and but for magnetic metals and some other magnets set the film's thinning and inner displacements and each slab's far face, which DFT holds as they are. r²SCAN+rVV10 in our DFT code (PAW, 480 eV, dipole correction) relaxed up to 6 Å on each side of the interface, and the same atoms of each slab alone, for up to three pairs of endings. The values are those of the pair with the highest work of separation less the cost of its two cuts, which is the potential's less what the bare slabs gain in DFT. Band edges are those of the unstrained bulk crystals in HSE06, plus any spin–orbit shift from r²SCAN in VASP, lined up by the atoms' potentials in each slab's middle, and followed to the interface along any field there.", "check_against_measurements": {"summary": "The barriers were compared with published measurements on 249 pairs, whatever face was measured and with a pair's two barriers related by its measured gap, and were 0.45 eV off for electrons and 0.53 for holes (root mean square), with the largest misses on wide gaps. Their differences between two substrates under one metal beat predicting none, though for electrons only narrowly without the gaps of over 5 eV, but those between two metals on one substrate didn't: they were 0.44 eV off against 0.38, though 70% of those measured at 0.2 eV or more had the right sign. The works were compared with those of 62 pairs, mostly from liquid drops on ceramics or glass and then raised by 28% (the median by which the solid metals' calculated surface energies exceed their liquids' measured surface tensions), and were 0.76 J/m² too high on average, most of all on nitrides, SiC and diamond, and their differences were worse than predicting none (1.04 against 0.54 J/m²). The dipole is unchecked. Where two metals' barriers were calculated to differ by 0.65 eV or more, the measured difference was typically a third of that, so a ranking of metals is the calculation's, and may not hold in real contacts. The 25 electron barriers that were calculated at 0.6 eV or less, with 1.5 eV or more for holes, were 0.5 eV too low on average. About a fifth of the library was added after this comparison: most of its magnets, ordered alloys and semimetals, every crystal of over 24 atoms, and those with Pr, Nd or a noble gas. Eleven electron barriers with those metals, seven of them Cr's, were then 0.77 eV off, or 0.43 without Cr on BN, which was 2.2 eV too low. Three more were stopped unfinished.", "properties": {"electron barrier": {"bar": "missed, with an error in a change of substrate of 0.63 eV, against a bar of 0.40 and 1.31 for predicting no change", "least_change_taken_as_resolved": "0.65 eV"}, "hole barrier": {"bar": "missed, with an error in a change of substrate of 0.80 eV, against a bar of 0.40 and 1.71 for predicting no change", "least_change_taken_as_resolved": "0.8 eV"}}, "failed": {"a barrier's change between two metals on one substrate": "an error of 0.44 eV, against a bar of 0.40 and 0.38 for predicting no change", "work of separation": "an error in a change of 1.04 J/m², against a bar of 0.45 and 0.54 for predicting no change"}}, "known_limit": "Against measurements of liquid metals on crystals with a gap, this method's works of separation did worse than predicting no change. They are those of ideal, clean faces, and can be many times the measured ones, above all on diamond, SiC and nitrides.", "warnings": ["Nothing tests whether the two crystals would react, or whether this interface could be grown. Other faces, endings or oxygen contents can give very different values."], "caution": "Some of these results are doubtful; see the notes after them.", "substrate": {"formula": "RuSi", "space_group": "P2_13", "lattice_lengths_A": [4.701, 4.701, 4.701], "face": "(100)", "cells_in_the_ending": 1, "outer_planes_before_relaxing": "RuSi, RuSi at 1.1 Å, RuSi at 2.4 Å", "hse06_gap_eV": 0.7, "r2scan_rvv10_gap_without_spin_orbit_coupling_eV": 0.3, "spin_orbit_coupling_included": true, "bare_ionisation_energy_eV": 4.97, "bare_electron_affinity_eV": 4.28}, "film": {"formula": "Ti", "space_group": "P6_3/mmc", "lattice_lengths_A": [2.93, 2.93, 4.638], "face": "(10-10)", "cells_in_the_ending": 1, "outer_planes_before_relaxing": "Ti, Ti at 0.8 Å, Ti at 2.5 Å", "note": "The lattice lengths are the unstrained crystal's, and the bare levels the strained film's.", "bare_work_function_eV": 3.91}, "fit": "5 cells of Ti(10-10) on 3 of RuSi(100), with [0001] along [010], in 66.3 Å² and 170 atoms; the film is strained by +1.4% and −3.7% in the plane and +1.8% along its normal", "values": {"electron_barrier_eV": 0.42, "hole_barrier_eV": 0.28, "work_of_separation_J_per_m2": 4.58, "shortest_distance_across_A": 2.35, "interface_dipole_eV": -0.78}, "standard_errors": {"electron_barrier_eV": 0.2, "hole_barrier_eV": 0.2, "interface_dipole_eV": 0.2}, "definitions": {"electron_barrier_eV": "The substrate's conduction edge less the Fermi level.", "hole_barrier_eV": "The Fermi level less the substrate's valence edge.", "work_of_separation_J_per_m2": "The energy to part the interface into two relaxed slabs, with the film still strained.", "shortest_distance_across_A": "The shortest distance between an atom of the substrate and one of the film.", "interface_dipole_eV": "How far joining raises the film's levels against the substrate's, from where a common vacuum level puts them.", "standard_errors": "Rough allowances for tied endings, a field in a slab, charge in r²SCAN's bands or a semimetal's gap on the k-mesh. They aren't statistical, and leave out the method's own error."}, "search": ["the learned potential PET-MAD, with D3's dispersion, relaxed 32 placings, and has a work of separation of 5.01 J/m² for this one", "RuSi ends, before relaxing and in one cell of its face, in RuSi, RuSi at 1.1 Å, RuSi at 2.4 Å", "Ti ends, before relaxing and in one cell of its face, in Ti, Ti at 0.8 Å, Ti at 2.5 Å"], "other_endings": [], "bonding": "shortest distance across 2.35 Å (Ti–Ru, the film's atom first); contacts within 1.17 times their covalent radii and 0.7 Å of both atoms' shortest: Ti–Ru 19.6 per nm² at 2.35–3.36 Å, Ti–Si 22.6 per nm² at 2.47–2.96 Å", "structure": {"cell_A": [[4.701, 0.0, 0.0], [0.0, 14.104, 0.0], [0.0, 0.0, 48.0]], "symbols": "Ru Si Si Ru Ru Si Si Ru Ru Si Si Ru Ru Si Si Ru Ru Si Si Ru Ru Si Si Ru Ru Si Si Ru Ru Si Si Ru Ru Si Si Ru Ru Si Si Ru Ru Si Si Ru Ru Si Si Ru Ru Si Si Ru Ru Si Si Ru Ru Si Si Ru Ru Si Si Ru Ru Si Si Ru Ru Si Si Ru Ru Si Si Ru Ru Si Si Ru Ru Si Si Ru Ru Si Si Ru Ru Si Si Ru Ru Si Si Ru Ru Si Si Ru Ru Si Si Ru Ru Si Si Ru Ru Si Si Ru Ru Si Si Ru Ru Si Si Ru Ti Ti Ti Ti Ti Ti Ti Ti Ti Ti Ti Ti Ti Ti Ti Ti Ti Ti Ti Ti Ti Ti Ti Ti Ti Ti Ti Ti Ti Ti Ti Ti Ti Ti Ti Ti Ti Ti Ti Ti Ti Ti Ti Ti Ti Ti Ti Ti Ti Ti", "substrate_atoms": 120, "positions_from_the_learned_potential_A": [[0.49, 2.01, 6.83], [2.88, 2.8, 6.86], [0.42, 4.34, 7.56], [2.85, 0.48, 7.71], [1.84, 2.91, 9.04], [4.28, 1.94, 9.05], [1.95, 0.43, 9.92], [4.15, 4.15, 10.06], [0.55, 1.79, 11.28], [2.77, 2.77, 11.44], [0.41, 4.29, 12.26], [2.92, 0.56, 12.41], [1.79, 2.92, 13.63], [4.29, 1.94, 13.78], [1.94, 0.41, 14.61], [4.14, 4.14, 14.76], [0.56, 1.79, 15.98], [2.76, 2.76, 16.13], [0.41, 4.29, 16.96], [2.92, 0.56, 17.11], [1.79, 2.92, 18.33], [4.29, 1.94, 18.48], [1.94, 0.41, 19.31], [4.14, 4.14, 19.46], [0.56, 1.79, 20.68], [2.76, 2.76, 20.83], [0.41, 4.29, 21.66], [2.92, 0.56, 21.81], [1.79, 2.92, 23.03], [4.29, 1.94, 23.18], [1.93, 0.42, 24.0], [4.13, 4.15, 24.14], [0.55, 1.8, 25.36], [2.76, 2.77, 25.51], [0.43, 4.27, 26.29], [2.89, 0.57, 26.45], [1.76, 2.83, 27.74], [4.23, 1.89, 27.95], [1.74, 0.47, 28.61], [4.18, 4.27, 28.68], [0.49, 6.71, 6.83], [2.88, 7.5, 6.86], [0.42, 9.04, 7.56], [2.85, 5.18, 7.71], [1.84, 7.62, 9.04], [4.28, 6.64, 9.05], [1.95, 5.13, 9.92], [4.15, 8.85, 10.06], [0.55, 6.49, 11.28], [2.77, 7.47, 11.44], [0.41, 8.99, 12.26], [2.92, 5.27, 12.41], [1.79, 7.62, 13.63], [4.29, 6.64, 13.78], [1.94, 5.11, 14.61], [4.14, 8.84, 14.76], [0.56, 6.49, 15.98], [2.76, 7.46, 16.13], [0.41, 8.99, 16.96], [2.92, 5.27, 17.11], [1.79, 7.62, 18.33], [4.29, 6.64, 18.48], [1.94, 5.11, 19.31], [4.14, 8.84, 19.46], [0.56, 6.49, 20.68], [2.76, 7.46, 20.83], [0.41, 8.99, 21.66], [2.92, 5.27, 21.81], [1.79, 7.62, 23.03], [4.29, 6.64, 23.18], [1.93, 5.13, 24.0], [4.15, 8.83, 24.14], [0.57, 6.52, 25.4], [2.77, 7.48, 25.55], [0.48, 8.94, 26.31], [2.89, 5.27, 26.46], [1.83, 7.51, 27.86], [4.25, 6.67, 27.93], [1.72, 5.14, 28.58], [4.27, 9.04, 28.69], [0.49, 11.41, 6.83], [2.88, 12.2, 6.86], [0.42, 13.74, 7.56], [2.85, 9.88, 7.71], [1.84, 12.32, 9.04], [4.28, 11.34, 9.05], [1.95, 9.84, 9.92], [4.15, 13.55, 10.06], [0.55, 11.19, 11.28], [2.77, 12.17, 11.44], [0.41, 13.69, 12.26], [2.92, 9.97, 12.41], [1.79, 12.32, 13.63], [4.29, 11.34, 13.78], [1.94, 9.82, 14.61], [4.14, 13.54, 14.76], [0.56, 11.19, 15.98], [2.76, 12.17, 16.13], [0.41, 13.69, 16.96], [2.92, 9.97, 17.11], [1.79, 12.32, 18.33], [4.29, 11.34, 18.48], [1.94, 9.82, 19.31], [4.14, 13.54, 19.46], [0.56, 11.19, 20.68], [2.76, 12.17, 20.83], [0.41, 13.69, 21.66], [2.92, 9.97, 21.81], [1.79, 12.32, 23.03], [4.29, 11.34, 23.18], [1.94, 9.82, 24.0], [4.13, 13.54, 24.15], [0.56, 11.2, 25.39], [2.78, 12.15, 25.51], [0.43, 13.68, 26.32], [2.9, 9.92, 26.43], [1.85, 12.26, 27.73], [4.34, 11.33, 27.81], [1.77, 9.94, 28.55], [4.12, 13.61, 28.71], [0.41, 1.59, 41.17], [2.76, 0.17, 40.24], [0.41, 0.18, 38.74], [2.76, 12.87, 37.76], [0.42, 1.6, 36.17], [2.76, 0.18, 35.2], [0.41, 0.2, 33.36], [2.79, 12.73, 32.75], [0.55, 1.67, 30.69], [3.14, 0.2, 30.8], [0.41, 4.41, 41.17], [2.76, 2.99, 40.24], [0.41, 3.01, 38.74], [2.76, 1.59, 37.76], [0.42, 4.42, 36.17], [2.76, 3.0, 35.2], [0.41, 3.0, 33.58], [2.67, 1.74, 32.72], [0.65, 4.38, 31.06], [2.8, 3.0, 30.18], [0.41, 7.23, 41.17], [2.76, 5.81, 40.24], [0.41, 5.83, 38.74], [2.76, 4.41, 37.76], [0.42, 7.24, 36.17], [2.76, 5.82, 35.2], [0.37, 5.85, 33.46], [2.81, 4.41, 32.79], [0.69, 7.07, 30.57], [3.13, 5.89, 30.5], [0.41, 10.05, 41.17], [2.76, 8.63, 40.24], [0.41, 8.65, 38.74], [2.76, 7.23, 37.76], [0.42, 10.06, 36.17], [2.76, 8.64, 35.2], [0.4, 8.63, 33.44], [2.66, 7.23, 32.75], [0.59, 10.11, 31.03], [2.89, 8.66, 30.51], [0.41, 12.87, 41.17], [2.76, 11.45, 40.24], [0.41, 11.47, 38.74], [2.76, 10.05, 37.76], [0.42, 12.88, 36.17], [2.76, 11.46, 35.2], [0.44, 11.47, 33.58], [2.81, 10.1, 32.78], [0.8, 12.93, 30.79], [3.09, 11.46, 30.19]], "relaxed_positions_A": [[0.49, 2.01, 6.83], [2.88, 2.8, 6.86], [0.42, 4.34, 7.56], [2.85, 0.48, 7.71], [1.84, 2.91, 9.04], [4.28, 1.94, 9.05], [1.95, 0.43, 9.92], [4.15, 4.15, 10.06], [0.55, 1.79, 11.28], [2.77, 2.77, 11.44], [0.41, 4.29, 12.26], [2.92, 0.56, 12.41], [1.79, 2.92, 13.63], [4.29, 1.94, 13.78], [1.94, 0.41, 14.61], [4.14, 4.14, 14.76], [0.56, 1.79, 15.98], [2.76, 2.76, 16.13], [0.41, 4.29, 16.96], [2.92, 0.56, 17.11], [1.79, 2.92, 18.33], [4.29, 1.94, 18.48], [1.94, 0.41, 19.31], [4.14, 4.14, 19.46], [0.56, 1.79, 20.68], [2.76, 2.76, 20.83], [0.41, 4.29, 21.66], [2.92, 0.56, 21.81], [1.79, 2.92, 23.03], [4.29, 1.94, 23.18], [1.93, 0.42, 24.01], [4.14, 4.14, 24.14], [0.54, 1.8, 25.36], [2.75, 2.78, 25.54], [0.44, 4.27, 26.32], [2.9, 0.58, 26.46], [1.74, 2.83, 27.76], [4.23, 1.87, 28.01], [1.7, 0.45, 28.62], [4.15, 4.26, 28.77], [0.49, 6.71, 6.83], [2.88, 7.5, 6.86], [0.42, 9.04, 7.56], [2.85, 5.18, 7.71], [1.84, 7.62, 9.04], [4.28, 6.64, 9.05], [1.95, 5.13, 9.92], [4.15, 8.85, 10.06], [0.55, 6.49, 11.28], [2.77, 7.47, 11.44], [0.41, 8.99, 12.26], [2.92, 5.27, 12.41], [1.79, 7.62, 13.63], [4.29, 6.64, 13.78], [1.94, 5.11, 14.61], [4.14, 8.84, 14.76], [0.56, 6.49, 15.98], [2.76, 7.46, 16.13], [0.41, 8.99, 16.96], [2.92, 5.27, 17.11], [1.79, 7.62, 18.33], [4.29, 6.64, 18.48], [1.94, 5.11, 19.31], [4.14, 8.84, 19.46], [0.56, 6.49, 20.68], [2.76, 7.46, 20.83], [0.41, 8.99, 21.66], [2.92, 5.27, 21.81], [1.79, 7.62, 23.03], [4.29, 6.64, 23.18], [1.93, 5.12, 24.01], [4.14, 8.82, 24.14], [0.57, 6.5, 25.39], [2.77, 7.48, 25.58], [0.48, 8.94, 26.33], [2.91, 5.26, 26.46], [1.81, 7.52, 27.84], [4.22, 6.65, 28.0], [1.7, 5.14, 28.6], [4.26, 9.0, 28.78], [0.49, 11.41, 6.83], [2.88, 12.2, 6.86], [0.42, 13.74, 7.56], [2.85, 9.88, 7.71], [1.84, 12.32, 9.04], [4.28, 11.34, 9.05], [1.95, 9.84, 9.92], [4.15, 13.55, 10.06], [0.55, 11.19, 11.28], [2.77, 12.17, 11.44], [0.41, 13.69, 12.26], [2.92, 9.97, 12.41], [1.79, 12.32, 13.63], [4.29, 11.34, 13.78], [1.94, 9.82, 14.61], [4.14, 13.54, 14.76], [0.56, 11.19, 15.98], [2.76, 12.17, 16.13], [0.41, 13.69, 16.96], [2.92, 9.97, 17.11], [1.79, 12.32, 18.33], [4.29, 11.34, 18.48], [1.94, 9.82, 19.31], [4.14, 13.54, 19.46], [0.56, 11.19, 20.68], [2.76, 12.17, 20.83], [0.41, 13.69, 21.66], [2.92, 9.97, 21.81], [1.79, 12.32, 23.03], [4.29, 11.34, 23.18], [1.95, 9.81, 24.01], [4.14, 13.54, 24.15], [0.56, 11.18, 25.36], [2.77, 12.16, 25.53], [0.44, 13.69, 26.33], [2.93, 9.93, 26.45], [1.82, 12.26, 27.71], [4.35, 11.28, 27.91], [1.77, 9.95, 28.59], [4.07, 13.56, 28.75], [0.45, 1.61, 41.28], [2.81, 0.19, 40.35], [0.46, 0.21, 38.85], [2.8, 12.9, 37.87], [0.46, 1.62, 36.27], [2.81, 0.21, 35.31], [0.49, 0.22, 33.5], [2.8, 12.77, 32.84], [0.53, 1.72, 30.69], [3.08, 0.19, 30.78], [0.45, 4.44, 41.28], [2.81, 3.02, 40.35], [0.46, 3.03, 38.85], [2.8, 1.61, 37.87], [0.46, 4.44, 36.27], [2.81, 3.03, 35.31], [0.48, 3.04, 33.71], [2.74, 1.76, 32.75], [0.73, 4.34, 31.12], [2.8, 2.95, 30.24], [0.45, 7.26, 41.28], [2.81, 5.84, 40.35], [0.46, 5.85, 38.85], [2.8, 4.44, 37.87], [0.46, 7.27, 36.27], [2.81, 5.85, 35.31], [0.41, 5.85, 33.6], [2.84, 4.43, 32.9], [0.6, 6.97, 30.64], [3.08, 5.88, 30.51], [0.45, 10.08, 41.28], [2.81, 8.66, 40.35], [0.46, 8.67, 38.85], [2.8, 7.26, 37.87], [0.46, 10.09, 36.27], [2.81, 8.67, 35.31], [0.44, 8.66, 33.56], [2.66, 7.24, 32.79], [0.5, 10.09, 31.12], [2.76, 8.65, 30.55], [0.45, 12.9, 41.28], [2.81, 11.48, 40.35], [0.46, 11.49, 38.85], [2.8, 10.08, 37.87], [0.46, 12.91, 36.27], [2.81, 11.49, 35.31], [0.45, 11.48, 33.68], [2.82, 10.12, 32.87], [0.73, 12.91, 30.88], [3.04, 11.46, 30.3]], "largest_force_eV_per_A": 0.056}, "notes_on_the_results": {"warnings": ["Alone, the slab of RuSi has states deep in its gap, as a face that isn't fully reconstructed does. Its bare levels, the dipole and the work may therefore be far from a real surface's.", "The Fermi level has reached r²SCAN's own valence band, whose carriers hold it back, so the barriers are less sure. The edges are read just behind the relaxed atoms."]}, "run_times": ["structure search with the learned potential PET-MAD and D3 (170 atoms): 300 s on 16 vCPUs (AMD EPYC).", "r²SCAN+rVV10 potentials and edges of a bulk crystal in our DFT code (8 atoms): 6 s on 16 vCPUs (AMD EPYC).", "HSE06 band edges of a bulk crystal in our DFT code (8 atoms): 9 s on 16 vCPUs (AMD EPYC).", "r²SCAN+rVV10 relaxation of a slab in our DFT code, 3 runs (50 to 170 atoms): 93 to 1,004 s each on 16 vCPUs (AMD EPYC, Intel Xeon).", "r²SCAN+rVV10 single point of a slab in our DFT code, 3 runs (50 to 170 atoms): 76 to 368 s each on 16 vCPUs (AMD EPYC, Intel Xeon)."]}